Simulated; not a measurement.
{"formula": "V3MnRu4", "space_group": "R-3m", "property": "magnetic ground state among collinear orders", "method": {"name": "r²SCAN", "program": "dft", "known_error": "On metals of V to Ni other than oxides and halides in our tests, it told rightly whether a magnet has a net moment or is an antiferromagnet in 82 of 96, made strong magnets' net moments 14% too large on average, and gave moments to 13 of 22 that have no magnetic order. Its competing phases and elements may have used any of our builds. Put on one zero, their energies agreed within 0.13 meV per atom in nine of ten, but about one magnetic run in fifty ended in another state."}, "notes": ["The moments are spins alone, and a site's is that within a sphere whose radius is about 0.4 of its atom's shortest bond.", "A label such as V2 counts that element's sites, in the structure's order.", "Plain r²SCAN's moments in the antiferromagnetic metals that we tested were about right where the measured ones are large, but 1 to 2 μB too high where those are about 2 μB or less. Plain r²SCAN also gives moments, small or large, to many metals that have no magnetic order."], "caution": "Some of these results are doubtful; see the notes after them.", "values": {"magnetic_order": "antiferromagnetic", "kind_of_order_is_decided_in_this_method": true, "net_moment_μB_per_formula_unit": 0.0, "site_moments_μB": {"V2": [0.06, -0.06], "Mn": [3.76, -3.76], "Ru1": [0.22, -0.22], "Ru2": [0.07, -0.07]}, "list_of_orders": [{"order": "the ground state's order (spins opposed in none of the Mn–Mn pairs at 4.24 Å, all at 7.31 Å and none at 7.35 Å)", "energy_meV_per_magnetic_atom": -7.6}, {"order": "spins opposed in none of the Mn–Mn pairs at 4.24 Å, half at 7.31 Å and none at 7.35 Å", "energy_meV_per_magnetic_atom": -3.4}, {"order": "parallel spins", "energy_meV_per_magnetic_atom": 0}, {"order": "spins opposed in 1/3 of the Mn–Mn pairs at 4.24 Å, 5/6 at 7.31 Å and 2/3 at 7.35 Å", "energy_meV_per_magnetic_atom": 16.0}]}, "structure": {"cell": {"a": 4.24, "c": 20.687}, "sites": [["V", "3a", 0, 0, 0], ["V", "6c", 0, 0, 0.246], ["Mn", "3b", 0, 0, 0.5], ["Ru", "6c", 0, 0, 0.121], ["Ru", "6c", 0, 0, 0.3712]], "relaxed_in": "r²SCAN", "starting_structure": "a guess, made by putting other elements into another crystal's structure, and relaxing or resizing it with learned potentials"}, "ground_state": {"method": "r²SCAN", "program": "dft", "energy_above_hull_meV_per_atom": 0}, "notes_on_the_results": {"notes": ["By their coarse meshes of k-points, the list's energies can be several meV off.", "Spins are parallel out to 4.24 Å, and opposed in all of the Mn–Mn pairs at 7.32 Å and in none at 7.34 Å. The spins form alternating (001) layers, 6.9 Å apart.", "This is the lowest state found from seven collinear starts. The list's distances and energies, per Mn, are from rougher runs with fewer k-points, on the structure relaxed from parallel spins. With the two compared states relaxed and with the full k-points, this state lies 10.3 meV per Mn below parallel spins. The list leaves out further states, from +48 up."]}}